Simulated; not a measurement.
{"formula": "Ni5GaTe2", "space_group": "I4/mmm", "property": "plasma frequency and Fermi velocity", "method": {"name": "r²SCAN+rVV10", "program": "The DFT code and BoltzTraP2 26.3.1", "known_error": "In our tests on 28 metals, its plasma frequencies missed the measured ones by 13% in the median and were mostly too high, most of all in the magnets Fe and FeSn, at 1.7 and 2.6 times the measured."}, "notes": ["BoltzTraP2 interpolated the bands from 456 irreducible k-points. The sums over the Fermi surface are at 300 K, without spin–orbit coupling. The plasma frequency is Drude's, unscreened. All electrons are taken to have one mean free path λ, which isn't calculated. Correlations that make electrons heavier are left out.", "These are the figures of the magnetic order that is given, and can change much with that order."], "caution": "The crystal's structure or ground state is in some doubt; see the notes after the results.", "structure": {"cell": {"a": 3.644, "c": 19.439}, "sites": [["Ni", "2a", 0, 0, 0], ["Ni", "8g", 0, 0.5, 0.086], ["Ga", "2b", 0, 0, 0.5], ["Te", "4e", 0, 0, 0.1725]], "relaxed_in": "r²SCAN+rVV10", "starting_structure": "a guess, made by putting other elements into another crystal's structure, and relaxing or resizing it with learned potentials"}, "values": {"plasma_frequency_eV": 3.11, "rms_fermi_velocity_1e5_m_per_s": 4.14, "resistivity_times_mean_free_path_1e-16_ohm_m2": 21.9, "lowest_plasma_frequency_eV": 1.51, "highest_plasma_frequency_eV": 3.66, "resistivity_times_mean_free_path_along_best_axis_1e-16_ohm_m2": 15.7, "resistivity_times_mean_free_path_along_worst_axis_1e-16_ohm_m2": 108}, "ground_state": {"method": "r²SCAN+rVV10", "program": "dft", "energy_above_hull_meV_per_atom": 0, "magnetic_order": "antiferromagnetic", "kind_of_order_is_decided_in_this_method": false}, "notes_on_the_results": {"notes": ["The plasma frequency is 3.66 eV in the ab plane and 1.51 along c, with a root mean square of 3.11. On their own k-mesh, these sums have 0.35 states per eV and atom at the Fermi level.", "The resistivity times λ is 15.7 × 10⁻¹⁶ Ω m² in the ab plane and 108 along c, with a harmonic mean of 21.9.", "The remaining notes are on the crystal's structure and ground state.", "The magnetic order is undecided, since the lowest states are too close to rank with confidence. Only some starts reach its moments, and DFT often gives such a metal moments that the real one lacks, so this one's may not be real."]}, "run_times": {"this_property": ["r²SCAN+rVV10 single point with band energies, 5 runs (8 atoms, 675 k-points, spin-polarised): from 23 s (bands at 72 k-points) to 43 s (bands at 320 k-points) on 16 vCPUs (AMD EPYC), summing to 2.8 min.", "BoltzTraP2, band interpolation and Boltzmann transport, 3 runs (8 atoms, 16 bands): from 6 s (72 irreducible k-points) to 10 s (456 irreducible k-points) on 4 vCPUs (AMD EPYC), summing to 23 s.", "Together these used 46 vCPU-minutes."]}}